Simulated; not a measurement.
{"property": "nucleation of a metal on a surface: a small cluster, flat against heaped", "metal": "Zn", "atoms": 3, "substrate": "bare ZrN(100)", "series": ["Zn clusters on bare ZrN(100), by the number of atoms", "Clusters of 3 atoms on bare ZrN(100), by the metal", "Clusters of 3 Zn atoms, by the substrate"], "slab": "The slab was cut from the bulk crystal, with 4 atomic layers. The lowest 2 are held at the bulk's places. Its cell has 104 atoms. ", "method": "Plane-wave PAW DFT, with a dipole correction, a 3×3 k-mesh and 0.15 eV of Gaussian smearing, from which the energies are extrapolated to none. r²SCAN+rVV10 (cutoff 510 eV) chose the structures. RPBE (510 eV) and PBEsol (510 eV) relaxed those again wherever they give a value, with no wider search. All are on r²SCAN+rVV10's lattice. In the DFT code each final energy had a search for lower electronic states with collinear spins, which doesn't try every magnetic order. There is no spin–orbit, zero-point or thermal term, and no vibrations were calculated. The free atom is in each method's lowest state, which needn't be the real atom's.", "search": "The learned potentials PET-MAD-S v1.6.0 and PET-OMat-S v1.0.0 (with D3) and a third one relaxed 370 random, grown and altered starts, and any that split or came within 4.3 Å of its periodic image was dropped. r²SCAN+rVV10 at 450 eV on a 2×2 k-mesh shifted off Γ began to relax 13 of their low structures, and went on with 9, of which 3 had the full settings. A potential also chose some of the relaxations' steps, but every structure here ends on DFT's own forces (at most 0.06 eV/Å, or 0.08 in the other relaxed methods).", "definitions": "A cluster is heaped if an atom sits on top of others, or stands over 1.2 Å above one and clearly further from the slab, so an upright one counts. Any other is called flat, and can be tilted, puckered or even three-dimensional. Either may be a saddle. One under which a bond of the slab has parted counts apart, as reacted. Reactions, alloying and defects weren't searched for. But for their difference, the energies are of the lower of flat and heaped, and a positive binding is a gain.", "known_errors": "This method missed our own marks against measurements. In r²SCAN+rVV10, dimers' binding on metals had a median error of 47% (0.09 eV; always guessing the measured median gives 34%), too strong in 6 of 14, with the right sign in 10 of 11 changes over 0.1 eV. Lone atoms' binding, nearly all on metals, had a median error of 26% (0.53 eV; always guessing the measured median gives 15%), too strong in 21 of 26, with the right sign in 48 of 62 changes over 0.1 eV. Whether the flat cluster of six is the lower gave the observed wetting in 50 of 59 pairs, and wrongly said 'wets' in 9 and 'does not wet' in 0, while guessing that metals alone are wetted gets 50. No nitride, silica or passivated face was among these. A search of twice the effort from another seed, on 25 random pairs of this sort, ended over 0.1 eV lower for 8 of 129 structures and as much higher for 1 (by at most 1.2 eV, or 11% of that one's binding against free atoms). It found 6 forms that the first hadn't, and missed 3. With a denser mesh (and a metal one layer thicker) or a wider sheet, the binding per atom of 12 clusters of four against free atoms moved by at most 0.09 eV (2%). Heaped less flat moved by at most 0.11 eV (10% of its mean size), but for one case whose new search missed the lowest heap, by 2.0 eV.", "doubts": ["Some of these results are doubtful; see the notes after them."], "energies_eV": {"binding per atom, against lone adatoms": {"r²SCAN+rVV10": 0.19, "RPBE": 0.17, "PBEsol": 0.23}, "binding of the last atom, against a lone adatom": {"r²SCAN+rVV10": 0.29, "RPBE": 0.32, "PBEsol": 0.44}, "energy per atom over the bulk metal": {"r²SCAN+rVV10": 0.56, "RPBE": 0.44, "PBEsol": 0.65}, "binding per atom, against free atoms": {"r²SCAN+rVV10": 1.12, "RPBE": 0.3, "PBEsol": 0.94}}, "agreement_on_the_sign": {"binding per atom, against lone adatoms": "all 3 methods agree"}, "forms_not_found": {"heaped": "Of the heaped structures that r²SCAN+rVV10 followed, 5 became flat."}, "structures_in_r²SCAN+rVV10": {"surface_cell_ang": [[11.67, 0.0], [0.0, 11.67]], "flat": {"shape": "planar", "raised_atoms": 0, "distances_between_neighbours_ang": [2.45, 2.45], "each_atom's_nearest_in_the_slab_ang": ["N 2.17", "Zr 2.85", "N 2.17"], "heights_over_the_clean_slab's_highest_atom_but_H_ang": [2.0, 2.78, 2.0], "largest_move_of_a_slab_atom_but_H_ang": 0.15, "bader_charge_e": -0.83, "atoms'_Hirshfeld_moments_muB": [0.0, 0.0, 0.0], "moment_of_the_cell_muB": 0.0, "work_function_eV": 3.34, "binding_within_the_cluster_lifted_off_and_frozen_eV": 0.15, "binding_of_that_frozen_cluster_to_the_slab_eV": 3.21, "distance_to_its_periodic_image_ang": 9.0, "atoms_from_its_middle_ang": ["Zn -1.18 1.39 -0.26", "Zn -0.56 -0.85 0.52", "Zn 1.74 -0.55 -0.26"], "nearest_slab_atoms_ang": ["N 1.45 -0.69 -2.40", "N -1.20 1.07 -2.40", "Zr -0.77 -1.16 -2.30", "Zr -1.66 3.39 -2.31", "Zr 3.77 -0.23 -2.31", "Zr 1.07 1.60 -2.28", "Zr -3.47 0.66 -2.33", "Zr 1.95 -2.94 -2.33"]}}, "lone_adatom": {"binding_against_the_free_atom_eV": {"r²SCAN+rVV10": 0.93, "RPBE": 0.13, "PBEsol": 0.7}, "in_r²SCAN+rVV10": {"each_atom's_nearest_in_the_slab_ang": ["N 2.14"], "heights_over_the_clean_slab's_highest_atom_but_H_ang": [1.99], "largest_move_of_a_slab_atom_but_H_ang": 0.15, "bader_charge_e": -0.41, "atoms'_Hirshfeld_moments_muB": [0.0], "moment_of_the_cell_muB": 0.0, "work_function_eV": 3.02}}, "free_atom's_unpaired_electrons": {"r²SCAN+rVV10": 0.0, "RPBE": 0.0, "PBEsol": 0.0}, "bulk_metal_cohesive_energy_eV": {"r²SCAN+rVV10": 1.69, "RPBE": 0.74, "PBEsol": 1.58}, "clean_slab_in_r²SCAN+rVV10": {"work_function_eV": 2.29}, "other_runs": "Those of the lone adatom, the clean slab and the other references are in this pair's record of two atoms, and each smaller cluster's in its own.", "notes_on_the_results": {"doubts": ["The program questioned the state or energy of the heaped cluster of 2 in r²SCAN+rVV10 (density_in_vacuum), the heaped cluster of 2 in RPBE (density_in_vacuum) and the heaped cluster of 2 in PBEsol (density_in_vacuum)."]}, "run_times": ["relaxations with a learned potential, and not DFT, 3 runs (107 atoms): 1 to 12 s each on one shared H100.", "search for a cluster's structures on the learned potential PET-MAD-S v1.6.0 (107 atoms): 401 s on 8 vCPUs (AMD EPYC).", "search for a cluster's structures on the learned potential PET-OMat-S v1.0.0 (107 atoms): 419 s on 8 vCPUs (AMD EPYC).", "r²SCAN+rVV10 points of a first look at a cluster, in the DFT code, 4 runs (107 atoms): 12 to 20 s each on one H100.", "r²SCAN+rVV10 points of a first look at a cluster (first steps chosen on PET-OMat-S v1.0.0, corrected to them), in the DFT code, 4 runs (107 atoms): 17 to 28 s each on one H100.", "r²SCAN+rVV10 points of a first look at a cluster (first steps chosen on PET-MAD-S v1.6.0, corrected to them), in the DFT code, 5 runs (107 atoms): 18 to 36 s each on one H100.", "r²SCAN+rVV10 points that relax a cluster (first steps chosen on PET-MAD-S v1.6.0, corrected to them), in the DFT code, 5 runs (107 atoms): 22 to 42 s each on one H100.", "r²SCAN+rVV10 points that relax a cluster (first steps chosen on PET-OMat-S v1.0.0, corrected to them), in the DFT code, 2 runs (107 atoms): 23 to 25 s each on one H100.", "r²SCAN+rVV10 points that relax a cluster, in the DFT code, 2 runs (107 atoms): 9 to 40 s each on one H100.", "r²SCAN+rVV10 points that relax a cluster, with the search for lower states (first steps chosen on PET-MAD-S v1.6.0, corrected to them), in the DFT code, 2 runs (107 atoms): 83 to 117 s each on one H100.", "r²SCAN+rVV10 points that relax a cluster, with the search for lower states (first steps chosen on PET-OMat-S v1.0.0, corrected to them), in the DFT code (107 atoms): 141 s on one H100.", "RPBE points that relax a cluster, with the search for lower states (first steps chosen on PET-MAD-S v1.6.0, corrected to them), in the DFT code (107 atoms): 46 s on one H100.", "PBEsol points that relax a cluster, with the search for lower states (first steps chosen on PET-MAD-S v1.6.0, corrected to them), in the DFT code (107 atoms): 45 s on one H100.", "r²SCAN+rVV10 single points of a cluster lifted off its slab, with the search for lower states, in the DFT code (3 atoms): 14 s on one H100."]}